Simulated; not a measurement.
{"material": "Fm-3m NdS(100) on P2₁/m TiS₃(001)", "family": "metals on semiconductors and insulators", "design": {"substrate": "TiS3", "film": "NdS", "fit": 1}, "method": "One abrupt interface between two stoichiometric slabs in vacuum, at 0 K, with the film strained to the substrate. Indices are on the axes of each space group's standard setting. Each crystal was relaxed beforehand in r²SCAN+rVV10 in VASP. The learned potential PET-MAD ranked its faces and endings, and with D3 chose the arrangement, and but for magnetic metals and some other magnets set the film's thinning and inner displacements and each slab's far face, which DFT holds as they are. r²SCAN+rVV10 in our DFT code (PAW, 480 eV, dipole correction) relaxed up to 6 Å on each side of the interface, and the same atoms of each slab alone, for up to three pairs of endings. The values are those of the pair with the highest work of separation less the cost of its two cuts, which is the potential's less what the bare slabs gain in DFT. Band edges are those of the unstrained bulk crystals in HSE06, plus any spin–orbit shift from r²SCAN in VASP, lined up by the atoms' potentials in each slab's middle, and followed to the interface along any field there.", "check_against_measurements": {"summary": "The barriers were compared with published measurements on 249 pairs, whatever face was measured and with a pair's two barriers related by its measured gap, and were 0.45 eV off for electrons and 0.53 for holes (root mean square), with the largest misses on wide gaps. Their differences between two substrates under one metal beat predicting none, though for electrons only narrowly without the gaps of over 5 eV, but those between two metals on one substrate didn't: they were 0.44 eV off against 0.38, though 70% of those measured at 0.2 eV or more had the right sign. The works were compared with those of 62 pairs, mostly from liquid drops on ceramics or glass and then raised by 28% (the median by which the solid metals' calculated surface energies exceed their liquids' measured surface tensions), and were 0.76 J/m² too high on average, most of all on nitrides, SiC and diamond, and their differences were worse than predicting none (1.04 against 0.54 J/m²). The dipole is unchecked. Where two metals' barriers were calculated to differ by 0.65 eV or more, the measured difference was typically a third of that, so a ranking of metals is the calculation's, and may not hold in real contacts. The 25 electron barriers that were calculated at 0.6 eV or less, with 1.5 eV or more for holes, were 0.5 eV too low on average. About a fifth of the library was added after this comparison: most of its magnets, ordered alloys and semimetals, every crystal of over 24 atoms, and those with Pr, Nd or a noble gas. Eleven electron barriers with those metals, seven of them Cr's, were then 0.77 eV off, or 0.43 without Cr on BN, which was 2.2 eV too low. Three more were stopped unfinished.", "properties": {"electron barrier": {"bar": "missed, with an error in a change of substrate of 0.63 eV, against a bar of 0.40 and 1.31 for predicting no change", "least_change_taken_as_resolved": "0.65 eV"}, "hole barrier": {"bar": "missed, with an error in a change of substrate of 0.80 eV, against a bar of 0.40 and 1.71 for predicting no change", "least_change_taken_as_resolved": "0.8 eV"}}, "failed": {"a barrier's change between two metals on one substrate": "an error of 0.44 eV, against a bar of 0.40 and 0.38 for predicting no change", "work of separation": "an error in a change of 1.04 J/m², against a bar of 0.45 and 0.54 for predicting no change"}}, "warnings": ["The 4f electrons of Nd are held in the core, as for a trivalent atom, by pslibrary's PAW files with an added f projector that was set by agreement with VASP.", "Nothing tests how far the two crystals would react in time, or whether this interface could be grown. Other faces, endings or oxygen contents can give very different values."], "caution": "Some of these results are doubtful; see the notes after them.", "substrate": {"formula": "TiS3", "space_group": "P2_1/m", "lattice_lengths_A": [4.988, 3.403, 8.81], "face": "(001)", "cells_in_the_ending": 1, "outer_planes_before_relaxing": "S₂, Ti at 1.5 Å, S at 2.4 Å", "on_the_relaxed_bare_face": "each element's outermost atom lies at a depth of 0.0 Å for S and 1.5 Å for Ti", "hse06_gap_eV": 1.09, "r2scan_rvv10_gap_without_spin_orbit_coupling_eV": 0.49, "spin_orbit_coupling_included": false, "bare_ionisation_energy_eV": 5.85, "bare_electron_affinity_eV": 4.76}, "film": {"formula": "NdS", "space_group": "Fm-3m", "lattice_lengths_A": [5.735, 5.735, 5.735], "face": "(100)", "cells_in_the_ending": 1, "outer_planes_before_relaxing": "NdS, NdS at 2.9 Å", "on_the_relaxed_bare_face": "each element's outermost atom lies at a depth of 0.0 Å for S and 0.3 Å for Nd", "note": "The lattice lengths are the unstrained crystal's, and the bare levels the strained film's.", "bare_work_function_eV": 2.42}, "fit": "6 cells of NdS(100) on 6 of TiS₃(001), with [011] along [1-20], in 101.8 Å² and 204 atoms; the film is strained by +4.6% and −1.3% in the plane and −0.3% along its normal", "values": {"electron_barrier_eV": 0.13, "hole_barrier_eV": 0.96, "work_of_separation_J_per_m2": 1.37, "shortest_distance_across_A": 2.73, "interface_dipole_eV": -2.47}, "standard_errors": {"electron_barrier_eV": 0.2, "hole_barrier_eV": 0.2, "interface_dipole_eV": 0.2}, "definitions": {"electron_barrier_eV": "The substrate's conduction edge less the Fermi level.", "hole_barrier_eV": "The Fermi level less the substrate's valence edge.", "work_of_separation_J_per_m2": "The energy to part the interface into two relaxed slabs, with the film still strained.", "shortest_distance_across_A": "The shortest distance between an atom of the substrate and one of the film.", "interface_dipole_eV": "How far joining raises the film's levels against the substrate's, from where a common vacuum level puts them.", "standard_errors": "Rough allowances for tied endings, a field in a slab, charge in r²SCAN's bands or a semimetal's gap on the k-mesh. They aren't statistical, and leave out the method's own error."}, "search": ["the learned potential PET-MAD, with D3's dispersion, relaxed 32 placings, and has a work of separation of 1.73 J/m² for this one", "TiS₃ ends, before relaxing and in one cell of its face, in S₂, Ti at 1.5 Å, S at 2.4 Å", "NdS ends, before relaxing and in one cell of its face, in NdS, NdS at 2.9 Å", "the potential has no spin, and was given La in place of Nd"], "other_endings": [], "bonding": "shortest distance across 2.73 Å (Nd–S, the film's atom first); contacts within 1.17 times their covalent radii and 0.7 Å of both atoms' shortest: Nd–S 19.6 per nm² at 2.73–3.35 Å, Nd–Ti 1.0 per nm² at 3.42 Å", "structure": {"cell_A": [[6.806, 4.988, 0.0], [-6.806, 9.976, 0.0], [0.0, 0.0, 51.2]], "symbols": "S S Ti S S Ti S S S S Ti S S Ti S S S S Ti S S Ti S S S S Ti S S Ti S S S S Ti S S Ti S S S S Ti S S Ti S S S S Ti S S Ti S S S S Ti S S Ti S S S S Ti S S Ti S S S S Ti S S Ti S S S S Ti S S Ti S S S S Ti S S Ti S S S S Ti S S Ti S S S S Ti S S Ti S S S S Ti S S Ti S S S S Ti S S Ti S S S S Ti S S Ti S S S S Ti S S Ti S S Nd S Nd S Nd S Nd S Nd S Nd S Nd S Nd S Nd S Nd S Nd S Nd S Nd S Nd S Nd S Nd S Nd S Nd S Nd S Nd S Nd S Nd S Nd S Nd S Nd S Nd S Nd S Nd S Nd S Nd S", "substrate_atoms": 144, "positions_from_the_learned_potential_A": [[-2.55, 9.86, 6.61], [-2.56, 6.91, 6.62], [-0.85, 5.89, 8.11], [-0.85, 8.39, 9.01], [-2.55, 5.89, 9.87], [-2.55, 8.38, 10.77], [-0.85, 7.36, 12.26], [-0.85, 9.39, 12.29], [-2.55, 6.02, 15.32], [-2.55, 8.05, 15.35], [-0.85, 7.02, 16.84], [-0.85, 9.52, 17.73], [-2.55, 7.02, 18.61], [-2.55, 9.52, 19.51], [-0.85, 8.49, 21.0], [-0.85, 5.53, 21.02], [-2.55, 7.16, 24.06], [-2.55, 9.18, 24.09], [-0.85, 8.16, 25.57], [-0.85, 5.66, 26.52], [-2.59, 8.13, 27.31], [-2.6, 5.63, 28.29], [-1.01, 9.05, 29.71], [-0.96, 6.9, 29.66], [4.26, 4.88, 6.61], [-2.56, 11.9, 6.62], [-0.85, 10.88, 8.11], [-0.85, 13.37, 9.01], [-2.55, 10.88, 9.87], [4.25, 3.39, 10.77], [-0.85, 12.34, 12.26], [5.96, 4.4, 12.29], [-2.55, 11.01, 15.32], [-2.55, 13.04, 15.35], [-0.85, 12.01, 16.84], [5.96, 4.53, 17.73], [-2.55, 12.01, 18.61], [4.25, 4.53, 19.51], [-0.85, 13.48, 21.0], [-0.85, 10.52, 21.02], [-2.55, 12.14, 24.06], [4.25, 4.2, 24.09], [-0.85, 13.15, 25.57], [-0.84, 10.62, 26.47], [4.28, 3.18, 27.36], [-2.47, 10.57, 28.25], [6.12, 4.67, 29.81], [-0.79, 11.72, 29.73], [0.86, 4.88, 6.61], [0.84, 1.92, 6.62], [-4.25, 10.88, 8.11], [2.55, 3.4, 9.01], [0.85, 0.9, 9.87], [0.85, 3.39, 10.77], [2.55, 2.37, 12.26], [2.55, 4.4, 12.29], [0.85, 1.03, 15.32], [0.85, 3.06, 15.35], [2.55, 2.03, 16.84], [2.55, 4.53, 17.73], [0.85, 2.03, 18.61], [0.85, 4.53, 19.51], [2.55, 3.51, 21.0], [-4.25, 10.52, 21.02], [0.85, 2.17, 24.06], [0.85, 4.2, 24.09], [2.55, 3.17, 25.57], [-4.21, 10.66, 26.49], [0.89, 3.19, 27.36], [0.89, 0.73, 28.2], [2.79, 4.59, 29.94], [-4.14, 11.73, 29.79], [0.86, 9.86, 6.61], [0.84, 6.91, 6.62], [2.55, 5.89, 8.11], [2.55, 8.39, 9.01], [0.85, 5.89, 9.87], [0.85, 8.38, 10.77], [2.55, 7.36, 12.26], [2.55, 9.39, 12.29], [0.85, 6.02, 15.32], [0.85, 8.05, 15.35], [2.55, 7.02, 16.84], [2.55, 9.52, 17.73], [0.85, 7.02, 18.61], [0.85, 9.52, 19.51], [2.55, 8.49, 21.0], [2.55, 5.53, 21.02], [0.85, 7.16, 24.06], [0.85, 9.18, 24.09], [2.55, 8.16, 25.57], [2.56, 5.67, 26.55], [0.82, 8.14, 27.3], [0.83, 5.72, 28.3], [2.44, 9.27, 29.62], [2.5, 7.15, 29.64], [-5.95, 9.86, 6.61], [0.84, 11.9, 6.62], [2.55, 10.88, 8.11], [-4.25, 8.39, 9.01], [0.85, 10.88, 9.87], [0.85, 13.37, 10.77], [-4.25, 7.36, 12.26], [-4.25, 9.39, 12.29], [0.85, 11.01, 15.32], [0.85, 13.04, 15.35], [-4.25, 7.02, 16.84], [-4.25, 9.52, 17.73], [0.85, 12.01, 18.61], [-5.96, 9.52, 19.51], [-4.25, 8.49, 21.0], [2.55, 10.52, 21.02], [0.85, 12.14, 24.06], [-5.96, 9.18, 24.09], [-4.25, 8.16, 25.57], [2.55, 10.64, 26.48], [0.85, 13.16, 27.32], [0.85, 10.55, 28.2], [-4.23, 9.52, 29.73], [-4.37, 6.8, 29.71], [-2.55, 4.88, 6.61], [4.25, 6.91, 6.62], [5.96, 5.89, 8.11], [-0.85, 3.4, 9.01], [4.25, 5.89, 9.87], [4.25, 8.38, 10.77], [-0.85, 2.37, 12.26], [-0.85, 4.4, 12.29], [4.25, 6.02, 15.32], [4.25, 8.05, 15.35], [-0.85, 2.03, 16.84], [-0.85, 4.53, 17.73], [4.25, 7.02, 18.61], [-2.55, 4.53, 19.51], [-0.85, 3.51, 21.0], [5.96, 5.53, 21.02], [4.25, 7.16, 24.06], [-2.55, 4.2, 24.09], [-0.85, 3.17, 25.57], [5.95, 5.68, 26.52], [4.28, 8.17, 27.33], [4.25, 5.77, 28.3], [-0.83, 4.45, 29.69], [-0.73, 1.86, 29.84], [2.54, 6.48, 44.33], [5.37, 6.07, 44.59], [5.38, 6.07, 41.54], [2.54, 6.48, 41.52], [2.54, 6.48, 38.59], [5.37, 6.06, 38.59], [5.36, 6.04, 35.71], [-2.0, 13.12, 35.59], [2.48, 6.32, 32.33], [5.25, 5.94, 32.9], [-2.0, 13.13, 44.33], [0.84, 12.72, 44.59], [0.84, 12.72, 41.54], [-2.0, 13.13, 41.52], [-2.0, 13.13, 38.59], [0.84, 12.71, 38.59], [0.84, 12.72, 35.61], [0.27, 9.82, 35.57], [-2.17, 13.09, 31.76], [0.89, 12.82, 32.74], [0.27, 9.81, 44.33], [3.11, 9.39, 44.59], [3.11, 9.39, 41.54], [0.27, 9.81, 41.52], [0.27, 9.8, 38.59], [3.11, 9.39, 38.59], [3.1, 9.41, 35.66], [2.53, 6.47, 35.55], [0.57, 10.13, 31.76], [3.18, 9.43, 32.83], [-0.86, 3.99, 44.33], [1.97, 3.57, 44.59], [1.97, 3.58, 41.54], [-0.86, 3.99, 41.52], [-0.86, 3.98, 38.59], [1.97, 3.57, 38.59], [1.97, 3.55, 35.7], [-5.41, 10.62, 35.55], [-0.92, 3.84, 32.4], [1.88, 3.44, 32.87], [-5.4, 10.64, 44.33], [-2.57, 10.22, 44.59], [-2.56, 10.23, 41.54], [-5.4, 10.64, 41.52], [-5.4, 10.64, 38.59], [-2.57, 10.22, 38.59], [-2.56, 10.23, 35.61], [-3.13, 7.33, 35.55], [-5.57, 10.62, 32.02], [-2.52, 10.32, 32.76], [-3.13, 7.31, 44.33], [-0.3, 6.9, 44.59], [-0.29, 6.9, 41.54], [-3.13, 7.32, 41.52], [-3.13, 7.31, 38.59], [-0.3, 6.89, 38.59], [-0.3, 6.9, 35.68], [-0.87, 3.98, 35.55], [-2.86, 7.59, 31.86], [-0.25, 6.87, 32.85]], "relaxed_positions_A": [[-2.55, 9.86, 6.61], [-2.56, 6.91, 6.62], [-0.85, 5.89, 8.11], [-0.85, 8.39, 9.01], [-2.55, 5.89, 9.87], [-2.55, 8.38, 10.77], [-0.85, 7.36, 12.26], [-0.85, 9.39, 12.29], [-2.55, 6.02, 15.32], [-2.55, 8.05, 15.35], [-0.85, 7.02, 16.84], [-0.85, 9.52, 17.73], [-2.55, 7.02, 18.61], [-2.55, 9.52, 19.51], [-0.85, 8.49, 21.0], [-0.85, 5.53, 21.02], [-2.55, 7.16, 24.06], [-2.55, 9.18, 24.09], [-0.85, 8.16, 25.57], [-0.84, 5.67, 26.54], [-2.59, 8.14, 27.33], [-2.6, 5.63, 28.3], [-0.96, 9.11, 29.7], [-0.93, 6.96, 29.68], [4.26, 4.88, 6.61], [-2.56, 11.9, 6.62], [-0.85, 10.88, 8.11], [-0.85, 13.37, 9.01], [-2.55, 10.88, 9.87], [4.25, 3.39, 10.77], [-0.85, 12.34, 12.26], [5.96, 4.4, 12.29], [-2.55, 11.01, 15.32], [-2.55, 13.04, 15.35], [-0.85, 12.01, 16.84], [5.96, 4.53, 17.73], [-2.55, 12.01, 18.61], [4.25, 4.53, 19.51], [-0.85, 13.48, 21.0], [-0.85, 10.52, 21.02], [-2.55, 12.14, 24.06], [4.25, 4.2, 24.09], [-0.85, 13.15, 25.57], [-0.85, 10.63, 26.46], [4.27, 3.18, 27.37], [-2.46, 10.59, 28.24], [6.1, 4.69, 29.8], [-0.83, 11.77, 29.74], [0.86, 4.88, 6.61], [0.84, 1.92, 6.62], [-4.25, 10.88, 8.11], [2.55, 3.4, 9.01], [0.85, 0.9, 9.87], [0.85, 3.39, 10.77], [2.55, 2.37, 12.26], [2.55, 4.4, 12.29], [0.85, 1.03, 15.32], [0.85, 3.06, 15.35], [2.55, 2.03, 16.84], [2.55, 4.53, 17.73], [0.85, 2.03, 18.61], [0.85, 4.53, 19.51], [2.55, 3.51, 21.0], [-4.25, 10.52, 21.02], [0.85, 2.17, 24.06], [0.85, 4.2, 24.09], [2.55, 3.17, 25.57], [-4.22, 10.67, 26.49], [0.88, 3.19, 27.36], [0.88, 0.73, 28.18], [2.77, 4.6, 29.97], [-4.17, 11.72, 29.83], [0.86, 9.86, 6.61], [0.84, 6.91, 6.62], [2.55, 5.89, 8.11], [2.55, 8.39, 9.01], [0.85, 5.89, 9.87], [0.85, 8.38, 10.77], [2.55, 7.36, 12.26], [2.55, 9.39, 12.29], [0.85, 6.02, 15.32], [0.85, 8.05, 15.35], [2.55, 7.02, 16.84], [2.55, 9.52, 17.73], [0.85, 7.02, 18.61], [0.85, 9.52, 19.51], [2.55, 8.49, 21.0], [2.55, 5.53, 21.02], [0.85, 7.16, 24.06], [0.85, 9.18, 24.09], [2.55, 8.16, 25.57], [2.56, 5.68, 26.56], [0.83, 8.14, 27.31], [0.85, 5.71, 28.33], [2.49, 9.28, 29.63], [2.52, 7.15, 29.69], [-5.95, 9.86, 6.61], [0.84, 11.9, 6.62], [2.55, 10.88, 8.11], [-4.25, 8.39, 9.01], [0.85, 10.88, 9.87], [0.85, 13.37, 10.77], [-4.25, 7.36, 12.26], [-4.25, 9.39, 12.29], [0.85, 11.01, 15.32], [0.85, 13.04, 15.35], [-4.25, 7.02, 16.84], [-4.25, 9.52, 17.73], [0.85, 12.01, 18.61], [-5.96, 9.52, 19.51], [-4.25, 8.49, 21.0], [2.55, 10.52, 21.02], [0.85, 12.14, 24.06], [-5.96, 9.18, 24.09], [-4.25, 8.16, 25.57], [2.56, 10.64, 26.49], [0.85, 13.15, 27.33], [0.83, 10.58, 28.21], [-4.25, 9.58, 29.78], [-4.34, 6.81, 29.76], [-2.55, 4.88, 6.61], [4.25, 6.91, 6.62], [5.96, 5.89, 8.11], [-0.85, 3.4, 9.01], [4.25, 5.89, 9.87], [4.25, 8.38, 10.77], [-0.85, 2.37, 12.26], [-0.85, 4.4, 12.29], [4.25, 6.02, 15.32], [4.25, 8.05, 15.35], [-0.85, 2.03, 16.84], [-0.85, 4.53, 17.73], [4.25, 7.02, 18.61], [-2.55, 4.53, 19.51], [-0.85, 3.51, 21.0], [5.96, 5.53, 21.02], [4.25, 7.16, 24.06], [-2.55, 4.2, 24.09], [-0.85, 3.17, 25.57], [5.94, 5.68, 26.51], [4.27, 8.17, 27.35], [4.25, 5.78, 28.33], [-0.84, 4.49, 29.76], [-0.74, 1.85, 29.84], [2.49, 6.45, 44.15], [5.33, 6.04, 44.41], [5.33, 6.04, 41.36], [2.49, 6.45, 41.34], [2.49, 6.45, 38.41], [5.33, 6.03, 38.41], [5.32, 6.03, 35.61], [-2.04, 13.09, 35.5], [2.45, 6.29, 32.36], [5.23, 5.88, 32.84], [-2.04, 13.1, 44.15], [0.79, 12.69, 44.41], [0.79, 12.69, 41.36], [-2.04, 13.1, 41.34], [-2.04, 13.1, 38.41], [0.79, 12.68, 38.41], [0.79, 12.68, 35.55], [0.22, 9.78, 35.5], [-2.21, 13.11, 31.73], [0.91, 12.87, 32.74], [0.22, 9.78, 44.15], [3.06, 9.36, 44.41], [3.06, 9.36, 41.36], [0.22, 9.78, 41.34], [0.22, 9.77, 38.41], [3.06, 9.36, 38.41], [3.06, 9.35, 35.58], [2.48, 6.43, 35.46], [0.74, 10.28, 31.62], [3.1, 9.23, 32.8], [-0.91, 3.96, 44.15], [1.93, 3.54, 44.41], [1.93, 3.54, 41.36], [-0.91, 3.96, 41.34], [-0.91, 3.95, 38.41], [1.93, 3.54, 38.41], [1.91, 3.52, 35.61], [-5.45, 10.59, 35.44], [-0.96, 3.86, 32.5], [1.85, 3.42, 32.83], [-5.45, 10.61, 44.15], [-2.61, 10.19, 44.41], [-2.61, 10.19, 41.36], [-5.45, 10.61, 41.34], [-5.45, 10.6, 38.41], [-2.61, 10.19, 38.41], [-2.61, 10.2, 35.56], [-3.18, 7.29, 35.46], [-5.58, 10.64, 32.09], [-2.57, 10.38, 32.75], [-3.18, 7.28, 44.15], [-0.34, 6.87, 44.41], [-0.34, 6.87, 41.36], [-3.18, 7.28, 41.34], [-3.18, 7.28, 38.41], [-0.34, 6.86, 38.41], [-0.35, 6.85, 35.59], [-0.92, 3.94, 35.48], [-2.74, 7.76, 31.76], [-0.32, 6.75, 32.82]], "largest_force_eV_per_A": 0.074}, "notes_on_the_results": {"known_limit": "Against measurements of liquid metals on crystals with a gap, this method's works of separation did worse than predicting no change. They are those of ideal, clean faces, and can be many times the measured ones, above all on diamond, SiC and nitrides. ", "warnings": ["The Fermi level has reached r²SCAN's own conduction band, whose carriers hold it back, so the barriers are less sure. The edges are read just behind the relaxed atoms.", "The joined cell has rearranged, moving an atom of Nd in NdS by 1.3 Å, and another search could end elsewhere.", "The crystals have begun to react or mix, and the values include that. These atoms have lost at least half of their shortest bonds to their own crystal, and are bonded to the other: 1 S of TiS₃ (from S to Nd)."]}, "run_times": ["structure search with the learned potential PET-MAD and D3 (204 atoms): 393 s on 16 vCPUs (AMD EPYC).", "r²SCAN+rVV10 potentials and edges of a bulk crystal in our DFT code (8 atoms): 4 s on 16 vCPUs (AMD EPYC).", "HSE06 band edges of a bulk crystal in our DFT code (8 atoms): 6 s on 16 vCPUs (AMD EPYC).", "r²SCAN+rVV10 relaxation of a slab in our DFT code, 3 runs (60 to 204 atoms): 96 to 1,164 s each on 16 vCPUs (Intel Xeon).", "r²SCAN+rVV10 single point of a slab in our DFT code (204 atoms): 492 s on 60 vCPUs (Intel Xeon).", "r²SCAN+rVV10 single point of a slab in our DFT code, 2 runs (60 to 144 atoms): 50 to 528 s each on 16 vCPUs (Intel Xeon)."]}